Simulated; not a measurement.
{"property": "how strain changes a point defect's energies", "host": "zinc-blende InP", "formula": "InP", "defect": "C on a site of P paired with S on a site of P", "symbol": "C_P–S_P", "method": "Plane-wave PAW DFT, in a supercell of 256 sites with one k-point away from Γ, Gaussian smearing of 0.01 eV and no symmetry, at 0 K and without vibrations, dispersion or spin–orbit coupling. Each charge starts from its own lowest site, structure and spin, which a search of many sites, rebonded shapes and random moves had found in r²SCAN and HSE06, without strain and with an older build. HSE06 relaxed the atoms to 0.005 eV/Å without strain, and to 0.01 at each strain of the series. DD-r²SCAN and r²SCAN each moved the atoms again, without strain. Each method has its own lattice and elastic constants, and its cutoff's middle is 390 eV in HSE06, 450 eV in DD-r²SCAN and 450 eV in r²SCAN. DD-r²SCAN is a dielectric-dependent global hybrid on r²SCAN, whose 10.3% of exact exchange is the inverse of r²SCAN's optical permittivity. Each relaxed cell was searched for lower electronic states. A strained one starts from the unstrained structure and magnetic order, so another form may come lower under strain. Dipoles come from the stress less the perfect supercell's, averaged over the defect's own symmetry.", "known_error": "Against measurements, and as a share of their mean size, HSE06 missed the volumes of 12 dopants in Si, Ge, GaAs and diamond by 20% on average, the pressure shifts of 16 levels in Si, Ge, GaAs and InP by 19%, and the traceless dipoles of 6 defects in Si and diamond by 26%, with every clear sign right. Most of those levels' shifts are largely the band's own. No other host was checked, and so no oxide or nitride.", "definitions": "Strain and stress are positive in tension. The conventional cell's a lies along x and its b in the plane of x and y, and tensors are listed as xx, yy, zz, yz, xz and xy. The elastic dipole is minus the formation energy's slope in the strain, with the atoms' chemical potentials fixed. The relaxation volume is that energy's slope in the pressure, where 1 Å³ is 6.24 meV/GPa. It's the crystal's change of volume at a fixed number of sites. An atom's listed neighbours are only its nearest, and may leave out bonds that are over about a tenth longer. Under biaxial strain the crystal is a film on the named plane with a free face, and under uniaxial stress a bar along the named direction with free sides, both by linear elasticity. Slopes are for the printed orientation under each equivalent plane or direction. The series takes at each sign the one that lowers the energy most, as if the defect could turn.", "notes": [], "host_crystal": {"space_group": "F-43m", "a_b_c_Å": {"HSE06": [5.902, 5.902, 5.902], "DD-r²SCAN": [5.892, 5.892, 5.892], "r²SCAN": [5.907, 5.907, 5.907]}, "volume_per_atom_Å3": {"HSE06": 25.7, "DD-r²SCAN": 25.57, "r²SCAN": 25.76}, "bulk_modulus_GPa": {"HSE06": 69, "DD-r²SCAN": 71, "r²SCAN": 68}, "elastic_constants_in_HSE06_GPa": {"C11": 100, "C12": 54, "C44": 47}, "band_gap_eV": {"HSE06": 1.36, "DD-r²SCAN": 1.53, "r²SCAN": 1.03}, "gap_under_pressure_meV_per_GPa": {"HSE06": 88.5, "DD-r²SCAN": 87.7, "r²SCAN": 85.5}}, "states": [{"charge": 0, "net_spin_μB": 0, "structure_in_HSE06": {"point_group_within_0.04_Å": "m", "in_words": "One C has 4 In at 2.19 to 2.24 Å, and lies on a site of P, which in the perfect crystal has 4 neighbours at a mean 2.56 Å. One S has 4 In at 2.63 to 2.77 Å, and lies on a site of P, which in the perfect crystal has 4 neighbours at a mean 2.56 Å. The host's other largest moves are In by 0.39 Å, In by 0.33 Å, In by 0.33 Å and In by 0.31 Å.", "nearest_atoms_Å": ["C 0.00 -1.46 -1.46", "S 0.00 1.46 1.46", "In 1.36 -0.24 -0.24", "In -1.27 -2.75 -0.18", "In -1.27 -0.18 -2.75", "In 1.29 -2.75 -2.75", "In -1.53 3.00 -0.03", "In -1.53 -0.03 3.00", "In 1.51 2.99 2.99"]}, "Bader_charges_and_volumes_in_HSE06": "C -1.39 e and 18.5 Å³; S -1.02 e and 30.8 Å³; the perfect host's In +0.99 e and 21.4 Å³; the perfect host's P -0.99 e and 30.0 Å³", "elastic_dipole_eV": {"HSE06": [-9.2, -8.9, -8.9, 0.4, -0.2, -0.2], "DD-r²SCAN": [-9.3, -9.0, -9.0, 0.4, -0.2, -0.2], "r²SCAN": [-8.9, -8.7, -8.7, 0.4, -0.2, -0.2]}, "relaxation_volume_Å3": {"HSE06": -20.8, "DD-r²SCAN": -20.5, "r²SCAN": -20.6}, "slopes_of_the_formation_energy": {"meV_per_%_of_biaxial_strain": {"(0 0 1), (0 1 0)": {"HSE06": 86, "DD-r²SCAN": 85, "r²SCAN": 82}, "(1 0 0)": {"HSE06": 79, "DD-r²SCAN": 78, "r²SCAN": 76}}, "meV_per_%_of_strain_under_uniaxial_stress": {"[1 1 0], [0 1 -1], [1 0 1]": {"HSE06": 44, "DD-r²SCAN": 43, "r²SCAN": 42}, "[1 -1 0], [1 0 -1]": {"HSE06": 41, "DD-r²SCAN": 40, "r²SCAN": 39}, "[0 1 1]": {"HSE06": 35, "DD-r²SCAN": 35, "r²SCAN": 34}}}}], "agreement_of_the_methods": "Each of the defect's volumes and slopes has 3 methods. Of the 6 that aren't close to zero, they agree on every sign, and their range is a median 4% of the largest size.", "series_in_HSE06": {"hydrostatic_pressure": {"volume_change_%": [-1.5, 0.0, 1.5], "pressure_GPa": [1.08, 0.0, -1.0], "band_gap_eV": [1.456, 1.364, 1.272], "charge_0": {"change_in_formation_energy_meV": [-138, 0, 132], "mean_distance_from_C_to_its_4_nearest_In_Å": [2.206, 2.217, 2.228], "mean_distance_from_S_to_its_4_nearest_In_Å": [2.649, 2.665, 2.682]}}, "biaxial_strain_on_(0 0 1)_unless_another_is_named": {"strain_%": [-2.0, -1.0, 0.0, 1.0, 2.0], "stress_GPa": [-2.05, -0.99, 0.0, 0.94, 1.82], "volume_change_per_unit_strain": 0.93, "band_gap_eV": [1.398, 1.384, 1.364, 1.24, 1.119], "charge_0": {"plane": ["(0 0 1)", "(0 0 1)", null, "(1 0 0)", "(1 0 0)"], "change_in_formation_energy_meV": [-180, -88, 0, 77, 150], "mean_distance_from_C_to_its_4_nearest_In_Å": [2.204, 2.21, 2.217, 2.224, 2.23], "mean_distance_from_S_to_its_4_nearest_In_Å": [2.647, 2.656, 2.665, 2.677, 2.689]}}, "uniaxial_stress_along_[1 1 0]_unless_another_is_named": {"strain_%": [-1.0, 0.0, 1.0], "stress_GPa": [-0.97, 0.0, 0.94], "volume_change_per_unit_strain": 0.46, "band_gap_eV": [1.339, 1.364, 1.302], "charge_0": {"direction": ["[1 1 0]", null, "[0 1 1]"], "change_in_formation_energy_meV": [-45, 0, 34], "mean_distance_from_C_to_its_4_nearest_In_Å": [2.214, 2.217, 2.22], "mean_distance_from_S_to_its_4_nearest_In_Å": [2.661, 2.665, 2.673]}}}, "run_times": ["HSE06 relaxation and search for lower states of the perfect supercell, in the DFT code (256 atoms): 72 s on one H200.", "HSE06 relaxation and search for lower states, in the DFT code (256 atoms): 78 s on one H100.", "HSE06 relaxations and searches for lower states under strain of the perfect supercell, in the DFT code, 5 runs (256 atoms): 112 to 225 s each on one H200.", "HSE06 relaxations and searches for lower states under strain, in the DFT code (256 atoms): 608 s on one H100.", "DD-r²SCAN relaxation and search for lower states of the perfect supercell, in the DFT code (256 atoms): 83 s on one H200.", "DD-r²SCAN relaxation and search for lower states, in the DFT code (256 atoms): 98 s on one H100.", "r²SCAN relaxation and search for lower states of the perfect supercell, in the DFT code (256 atoms): 167 s on 32 vCPUs (AMD EPYC).", "r²SCAN relaxation and search for lower states, in the DFT code (256 atoms): 362 s on 32 vCPUs (AMD EPYC 9755)."]}